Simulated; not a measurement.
{"formula": "BaNi5Sn2", "space_group": "Immm", "property": "Bader charges", "method": {"name": "r²SCAN, with Bader's analysis of the density", "program": "our DFT code", "known_error": "In our tests on over 100 crystals, our DFT code's and VASP's mean charges of an element differed by 0.01 e in the median, and by about 0.3 e at most, in perchlorates, where our DFT code's match a calculation with all the electrons."}, "notes": ["Sites are numbered by element in the order of the structure's list, and are given only where an element's atoms differ by 0.05 e or more.", "A Bader charge is not an oxidation state: in a salt it's usually smaller, and in an alloy it also counts how the atoms share the space.", "Our own script averages the atoms' charges, and gives any maximum of the density on a bond between two like atoms of a non-metal or metalloid to those atoms.", "Electrons between the atoms, as in an electride, count as an atom's unless the density has a maximum there.", "The values leave out spin–orbit coupling."], "caution": "The crystal's structure or ground state is in some doubt; see the notes after the results.", "values": {"mean_charges_e": {"Ba": 1.15, "Ni": -0.28, "Sn": 0.12}, "charges_of_unlike_sites_e": {"Ni1": -0.22, "Ni2": -0.29}, "mean_basin_volumes_Å3": {"Ba": 23.4, "Ni": 14.6, "Sn": 21.5}}, "structure": {"cell": {"a": 4.028, "b": 6.584, "c": 10.518}, "sites": [["Ba", "2a", 0, 0, 0], ["Ni", "2d", 0.5, 0, 0.5], ["Ni", "8l", 0, 0.1772, 0.3823], ["Sn", "4j", 0.5, 0, 0.2629]], "relaxed_in": "r²SCAN", "starting_structure": "a guess, made by putting other elements into a known structure and scaling its cell"}, "ground_state": {"method": "r²SCAN", "program": "our DFT code", "energy_above_hull_meV_per_atom": 260, "magnetic_order": "ferromagnetic", "kind_of_order_is_decided_in_this_method": false}, "notes_on_the_results": {"notes": ["The remaining notes are on the crystal's structure and ground state.", "The crystal's relaxation moved far from the starting structure.", "The magnetic order is undecided, since the lowest states are too close to rank with confidence. DFT often gives a metal weak moments that the real one lacks, so this one's may not be real."]}, "run_times": {"this_property": ["Our DFT code, r²SCAN single point with Bader charges (8 atoms, 640 k-points, spin-polarised): 71 s on 16 vCPUs (AMD EPYC)."]}}